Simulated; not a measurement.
{"formula": "FrKI2", "space_group": "R-3m", "property": "orbital make-up of the electronic states", "method": {"name": "r²SCAN+rVV10, with Löwdin's projections of the states", "program": "our DFT code", "known_error": "In our tests on 61 crystals, our DFT code and VASP agreed within 0.05 eV on a centre and 1 point on a share nine times in ten, but another choice of orbitals often changes a share by 10 to 60% of itself, and typically moves a centre by 0.1 eV, or by 0.3 for an early metal's d and 0.7 for a metal's p."}, "notes": ["Our DFT code projects the states on free atoms' orbitals, made orthogonal by Löwdin's method, and our own script averages over energy, so counts and shares are approximate.", "A shell's centre is the mean energy of the middle 80% of its filled states, over all its element's atoms, and its marks are the means around their 10% and 90% points. Its count includes its share of the bonds, so a formally empty shell has one too.", "Energies are from the valence-band top, and states are counted down to −17 eV. A shell may have gaps between its marks, so its centre is a mean and needn't be a level. Weight in a distant band can pull a mark far out, and the centre too.", "The shares of the highest filled and the lowest empty state are means over any states that are degenerate with them. Those within 0.3 eV can differ, since a flatter band nearby can outweigh that state.", "These states are calculated without spin–orbit coupling, which would split I 5p.", "The remaining notes are on the crystal's structure and ground state.", "Nearly all the compounds of Fr from which the hull is built are copies of like elements' compounds, so a missing competing phase is likelier than usual.", "The gap of a halide in r²SCAN+rVV10 is typically 25 to 35% too narrow, by our tests.", "With spin–orbit coupling a gap in r²SCAN+rVV10 is usually too narrow, so it needn't be nearer the real one than the gap without."], "caution": "Some of these results are doubtful; see the notes after them.", "structure": {"cell": {"a": 5.177, "c": 26.215}, "sites": [["Fr", "3a", 0, 0, 0], ["K", "3b", 0, 0, 0.5], ["I", "6c", 0, 0, 0.2393]], "relaxed_in": "r²SCAN+rVV10", "starting_structure": "a guess, made by putting other elements into another crystal's structure, with its cell estimated from like compounds, by learned potentials and a fit to DFT's volumes"}, "values": {"filled_shells": {"K 3p": {"electrons_per_atom": 6.0, "centre_eV": -12.25, "lower_mark_eV": -12.3, "upper_mark_eV": -12.2}, "I 5p": {"electrons_per_atom": 5.7, "centre_eV": -0.46, "lower_mark_eV": -0.9, "upper_mark_eV": -0.2}}, "shares_within_0.3_eV_of_the_valence_band_top_percent": {"I 5p": 97, "the rest": 3}, "shares_within_0.3_eV_of_the_conduction_band_bottom_percent": {"I 5p": 3, "the rest": 97}, "shares_of_the_highest_filled_state_percent": {"I 5p": 98, "the rest": 2}, "shares_of_the_lowest_empty_state_percent": {"I 5p": 1, "the rest": 99}}, "ground_state": {"method": "r²SCAN+rVV10", "program": "our DFT code", "energy_above_hull_meV_per_atom": 38, "magnetic_order": "none"}, "notes_on_the_results": {"notes": ["The highest energy at which K 3p holds most of the states is −12.21 eV, and the next band begins 1.45 eV above that.", "The rest of the states lies in shells that aren't named, such as most elements' outer s, or in no orbital, as between the atoms. At the conduction-band bottom it is so large that the named shells are a poor description. Most metals' empty p shells aren't projected on, so their neighbours' counts and shares take in part of that weight."]}, "run_times": {"this_property": ["Our DFT code, r²SCAN+rVV10 single point with density of states (4 atoms, 6×6×6 k-mesh, 13×13×13 k-mesh for the density of states): 9 s on 16 vCPUs (AMD EPYC)."]}}